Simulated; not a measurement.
{"formula": "Ac3NCl6", "space_group": "P-1", "property": "Bader charges", "method": {"name": "r²SCAN+rVV10, with Bader's analysis of the density", "program": "our DFT code", "known_error": "In our tests on over 100 crystals, our DFT code's and VASP's mean charges of an element differed by 0.01 e in the median, and by about 0.3 e at most, in perchlorates, where our DFT code's match a calculation with all the electrons."}, "notes": ["Sites are numbered by element in the order of the structure's list, and are given only where an element's atoms differ by 0.05 e or more.", "A Bader charge is not an oxidation state: in a salt it's usually smaller, and in an alloy it also counts how the atoms share the space.", "Our own script averages the atoms' charges, and gives any maximum of the density on a bond between two like atoms of a non-metal or metalloid to those atoms.", "The values leave out spin–orbit coupling.", "The remaining notes are on the crystal's structure and ground state.", "The gap of a halide in r²SCAN+rVV10 is typically 25 to 35% too narrow, by our tests."], "values": {"mean_charges_e": {"Ac": 2.19, "N": -1.86, "Cl": -0.78}, "charges_of_unlike_sites_e": {"Ac1": 2.16, "Ac2": 2.2, "Ac3": 2.21, "Cl1": -0.79, "Cl2": -0.82, "Cl3": -0.77, "Cl4": -0.78, "Cl5": -0.77, "Cl6": -0.77, "Cl7": -0.8}, "mean_basin_volumes_Å3": {"Ac": 23.8, "N": 17.6, "Cl": 31.4}}, "structure": {"cell": {"a": 7.738, "b": 8.646, "c": 10.212, "alpha": 72.12, "beta": 69.72, "gamma": 65.13}, "sites": [["Ac", "2i", 0.2532, 0.0918, 0.125], ["Ac", "2i", 0.2829, 0.0729, 0.7157], ["Ac", "2i", 0.4343, 0.4308, 0.7851], ["N", "2i", 0.4159, 0.1423, 0.866], ["Cl", "1a", 0, 0, 0], ["Cl", "1c", 0, 0.5, 0], ["Cl", "2i", 0.1472, 0.7647, 0.2967], ["Cl", "2i", 0.1687, 0.7884, 0.6908], ["Cl", "2i", 0.2985, 0.0958, 0.4077], ["Cl", "2i", 0.3243, 0.4033, 0.5472], ["Cl", "2i", 0.4915, 0.6981, 0.9093]], "relaxed_in": "r²SCAN+rVV10", "starting_structure": "a guess, made by putting other elements into another crystal's structure, and relaxing or resizing it with learned potentials"}, "ground_state": {"method": "r²SCAN+rVV10", "program": "our DFT code", "energy_above_hull_meV_per_atom": 33, "magnetic_order": "none"}, "notes_on_the_results": {"notes": ["The basins leave out 3% of the cell, where the density is under 0.001 electrons per bohr³."]}, "run_times": {"this_property": ["Our DFT code, r²SCAN+rVV10 single point with Bader charges (20 atoms, 80 k-points): 57 s on 16 vCPUs (Intel Xeon)."]}}